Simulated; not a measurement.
{"series": "Single impacts of Ar at 15 eV on amorphous SiO₂ with 1.4 free OH per nm², along the normal", "what_changes": "the aim", "about": "These values are gathered from the members' own records, and the series may have further members that aren't given here. A pair of members is compared in the methods that have both. The methods disagree on it if two put it in opposite orders, each by more than any stated margin, and it's otherwise too close to tell if one is within that margin. Signs are counted likewise. A percentage is null where the mean size is within the margin. Agreement between methods doesn't show that they're right.", "quantities": [{"quantity": "the share of its energy that the projectile takes away, in %", "methods_and_checks": ["Each value is from one trajectory of a neutral atom into a slab at rest, by Born–Oppenheimer dynamics in VASP in the functional that is named. It hasn't been checked against measurements. The periodic cells are small, which can change what leaves and the damage. Such cells were tested against much larger ones with Ar, on a learned potential. Where either cell lost an atom off its top, both lost as many in about 70%. The counts of broken bonds differed by 28% of their mean. Bonds are judged by distance."], "members": [{"member": "a point 0.1 Å from the highest Si atom", "note": "In r²SCAN: The Ar is reflected, and keeps 2.55 eV (17.0% of its energy). Nothing else leaves within 181 fs. No bond is left broken or new. Its own record lists a doubt.", "r²SCAN": 17.0}, {"member": "a point 0.1 Å from the middle of the widest gap between the top atoms", "note": "In r²SCAN: The Ar is reflected, and keeps 1.92 eV (12.8% of its energy). Nothing else leaves within 312 fs. No bond is left broken or new. Its own record lists a doubt.", "r²SCAN": 12.8, "PBEsol": 11.3, "RPBE": 12.9}, {"member": "point 1 of an evenly scattered sequence", "note": "In r²SCAN: The Ar is reflected, but skims along the surface with 2.34 eV, and its motion along the normal is 0.03 eV short of getting away. It was taken out before it met the surface again, so its fate is open. Nothing else leaves within 217 fs. No bond is left broken or new. Its own record lists a doubt."}]}, {"quantity": "the projectile's greatest depth beneath the host's highest atom, in Å", "methods_and_checks": ["Each value is from one trajectory of a neutral atom into a slab at rest, by Born–Oppenheimer dynamics in VASP in the functional that is named. It hasn't been checked against measurements."], "members": [{"member": "a point 0.1 Å from the highest Si atom", "note": "Its own record lists a doubt.", "r²SCAN": -0.55}, {"member": "a point 0.1 Å from the middle of the widest gap between the top atoms", "note": "Its own record lists a doubt.", "r²SCAN": 2.78, "PBEsol": 2.73, "RPBE": 2.62}, {"member": "point 1 of an evenly scattered sequence", "note": "Its own record lists a doubt.", "r²SCAN": 0.31}]}, {"quantity": "the greatest kinetic energy of any of the slab's atoms, in eV", "methods_and_checks": ["Each value is from one trajectory of a neutral atom into a slab at rest, by Born–Oppenheimer dynamics in VASP in the functional that is named. It hasn't been checked against measurements."], "members": [{"member": "a point 0.1 Å from the highest Si atom", "note": "Its own record lists a doubt.", "r²SCAN": 3.73}, {"member": "a point 0.1 Å from the middle of the widest gap between the top atoms", "note": "Its own record lists a doubt.", "r²SCAN": 4.36, "PBEsol": 4.71, "RPBE": 4.39}, {"member": "point 1 of an evenly scattered sequence", "note": "Its own record lists a doubt.", "r²SCAN": 6.23}]}, {"quantity": "the potential energy at the step with the greatest force on the projectile, in eV", "methods_and_checks": ["Single points in VASP on structures from one r²SCAN trajectory for each member, counted from the slab at rest and the projectile far away. All the methods share those structures, and what an impact leaves is partly chance, so their agreement doesn't make a jump between members a trend. No such energy has been checked against a measurement."], "members": [{"member": "a point 0.1 Å from the highest Si atom", "note": "Its own record lists a doubt.", "r²SCAN": 7.45, "r²SCAN+rVV10": 7.33, "PBEsol": 7.04, "RPBE": 7.96}, {"member": "a point 0.1 Å from the middle of the widest gap between the top atoms", "note": "Its own record lists a doubt.", "r²SCAN": 5.35, "r²SCAN+rVV10": 5.17, "PBEsol": 4.97, "RPBE": 5.92, "HSE06": 5.44}, {"member": "point 1 of an evenly scattered sequence", "note": "Its own record lists a doubt.", "r²SCAN": 5.69, "r²SCAN+rVV10": 5.59, "PBEsol": 5.38, "RPBE": 6.12, "HSE06": 5.7}], "agreement": {"margin": 0.2, "all methods": {"on_each_member's_sign": {"agree": 3, "disagree": 0}, "on_each_pair's_order": {"agree": 2, "disagree": 0, "too_close_to_tell": 1}}, "r²SCAN+rVV10 against r²SCAN": {"on_each_member's_sign": {"agree": 3, "disagree": 0}, "on_each_pair's_order": {"agree": 3, "disagree": 0}, "mean_difference": -0.133, "mean_absolute_difference_as_percent_of_the_mean_size": 2.2, "mean_absolute_difference_in_changes_between_members_as_percent_of_their_mean_size": 3.8}, "PBEsol against r²SCAN": {"on_each_member's_sign": {"agree": 3, "disagree": 0}, "on_each_pair's_order": {"agree": 3, "disagree": 0}, "mean_difference": -0.367, "mean_absolute_difference_as_percent_of_the_mean_size": 5.9, "mean_absolute_difference_in_changes_between_members_as_percent_of_their_mean_size": 4.8}, "RPBE against r²SCAN": {"on_each_member's_sign": {"agree": 3, "disagree": 0}, "on_each_pair's_order": {"agree": 2, "disagree": 0, "too_close_to_tell": 1}, "mean_difference": 0.503, "mean_absolute_difference_as_percent_of_the_mean_size": 8.2, "mean_absolute_difference_in_changes_between_members_as_percent_of_their_mean_size": 6.7}, "HSE06 against r²SCAN": {"on_each_member's_sign": {"agree": 2, "disagree": 0}, "on_each_pair's_order": {"agree": 1, "disagree": 0}, "mean_difference": 0.05, "mean_absolute_difference_as_percent_of_the_mean_size": 0.9, "mean_absolute_difference_in_changes_between_members_as_percent_of_their_mean_size": 23.5}}}]}